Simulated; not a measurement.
{"formula": "Ca2GaNbO6", "space_group": "P2_1/c", "property": "band gap", "method": {"name": "HSE06, without phonons or spin–orbit coupling, but for the values that name the coupling", "program": "dft"}, "notes": ["HSE06's band edges were sought on its k-mesh, at points where the ground state's bands lie at or near their edges, and where its own levels pointed to a narrower gap. So a place that symmetry doesn't fix is usually taken from those bands, and is only rough.", "Coordinates of k are in the reciprocal axes of the conventional cell."], "structure": {"cell": {"a": 5.403, "b": 5.517, "c": 9.387, "beta": 124.96}, "sites": [["Ca", "4e", 0.2381, 0.0459, 0.7486], ["Ga", "2a", 0, 0, 0], ["Nb", "2d", 0.5, 0, 0.5], ["O", "4e", 0.1633, 0.2071, 0.4572], ["O", "4e", 0.2494, 0.7082, 0.4553], ["O", "4e", 0.3333, 0.0231, 0.2496]], "relaxed_in": "r²SCAN", "starting_structure": "a guess, made by putting other elements into a known structure and scaling its cell"}, "values": {"band_gap_eV": 5.36, "gap_type": "indirect", "valence_top_at": "near k = (0.29, 0.26, −0.35)", "conduction_bottom_at": "Γ", "least_direct_gap_eV": 5.49, "least_direct_gap_at": "near k = (0.27, 0.25, −0.28)", "band_gap_with_spin_orbit_eV": 5.35}, "ground_state": {"method": "r²SCAN", "program": "dft", "energy_above_hull_meV_per_atom": 2, "band_gap_eV": 4.26, "magnetic_order": "none"}, "notes_on_the_results": {"notes": ["The gap with spin–orbit coupling is HSE06's, less the 0.01 eV that the coupling takes from the gap in r²SCAN on this structure."], "on_the_method": {"known_error": "In our tests on 35 oxides of early transition metals to which it gave over 4 eV, HSE06's gap was always wider than the measured one, mostly an edge of absorption, by 1.0 eV on average."}}, "run_times": {"this_property": ["HSE06 single point with band energies (20 atoms, 24 k-points, bands at 6 k-points): 20 s on 16 vCPUs (AMD EPYC).", "r²SCAN+SOC single point with band energies (20 atoms, 36 k-points, with a search for the band edges over many further k-points): 14 s on 16 vCPUs (AMD EPYC).", "Together these used 9.1 vCPU-minutes.", "Of these, the runs added for a study of the band edges with spin–orbit coupling (methods run: r²SCAN+SOC) used 3.7 vCPU-minutes.", "A calculation may also rest on runs that weren't added for it."]}}